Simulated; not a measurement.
{"reaction": "Co(EtCp)2 + SiH4 → Co(EtCp)(SiH3) + EtCpH", "what": "Silylation in the gas: the SiH3 of SiH4 takes the place of EtCp on Co, and that leaves with its H.", "abbreviations": {"EtCpH": "1-ethylcyclopentadiene, C7H10", "EtCp": "ethylcyclopentadienyl, C7H9"}, "about": "One reaction of two uncharged molecules in the gas. The first is a precursor for atomic layer or chemical vapour deposition, a fragment of one or the product of its earlier exchanges, and the other a co-reactant, etchant, by-product or radical that it may meet. Such reactions run where doses overlap, and are only analogues of those on a surface. The reaction was listed by rule, so the same pair may react faster in another way, and its molecules may never have been made. Each is taken as a monomer, though some, such as BH3 and many of Al's, dimerise. Formulas show which atoms are joined, and no multiple bonds.", "method": {"program": "PySCF 2.15.1, in Gaussian basis sets with density fitting. Elements beyond Kr have scalar-relativistic core potentials, and lighter ones no relativity.", "search": "The learned potential OrbMol-v2 searched each molecule's shapes, conformers and spins. It sought the path from random guesses with the bonds half made, and by drawing the free molecules together, and followed each saddle down on both sides. Isomers of one complex are taken to interconvert freely.", "structures": "The lowest few forms of each molecule and the lowest path's saddles were relaxed in ωB97X-D3(BJ), in def2-TZVP with def2-SVP on C and H. So were that path's intermediates, and the reactants' complex and the deepest one where the potential binds them by over 34 kJ/mol, in one whole spin. That functional also gave the harmonic vibrations (by finite differences), the dipoles, the Mayer bond orders and the Hirshfeld charges, whose free atoms are spherical, spin-restricted Hartree–Fock ones.", "energies": "Single points on those structures in def2-TZVPD, with no counterpoise correction. ωB97M-V is the main method, and each molecule has the spin that is lowest in it. Open shells are unrestricted, and so is a singlet saddle, pair's complex or molecule with a partly filled d shell, where ωB97X-D3(BJ) finds that lower. Those states were tested for stability only in that functional, from which the others start. The d⁰ molecules of Cr, Ru and Os were tested too, unless a doubt says otherwise, but are taken as open shells only where all four functionals prefer that by 8 kJ/mol or more, since exact exchange favours it. Other singlet molecules are restricted and untested. r²SCAN has no exact exchange, and usually puts barriers too low. Spin–orbit coupling is left out, but for the levels of free O, OH and halogen atoms, which are from separate first-order PBE0 runs in our DFT code.", "thermal_terms": "Ideal gases at 1 bar, of rigid rotors with unscaled harmonic vibrations, each in one conformer. The entropy of modes under about 100 cm⁻¹ is damped by Grimme's formula. All the methods share these terms.", "rates": "Transition-state theory from the free reactants over each saddle, with Eckart's tunnelling. That is in series with their meeting, as hard spheres 5 Å across, and with the products' parting, by detailed balance with such a meeting (or for a single product, with its falling apart at kT/h). They're forward rates, in the limit of high pressure, with any complex in a steady state. An error of 10 kJ/mol changes one eightfold at 300 °C. The shared entropies' error can be tenfold too, and isn't in the spread."}, "known_errors": ["Against measurements on small molecules, ωB97M-V missed three of our five marks. Its reaction enthalpies are off by 7 kJ/mol on average (8%) in 27 cases with no transition metal, which passed, and by 20 (24%) in 14 with one, which missed. Its 16 rates of abstraction are off threefold on average, which passed. Its 12 other rates are off twentyfold, and their changes between like cases by 106%, which missed. The worst are its only two of transition metals: Ti(NMe2)4 with NH3 is ten million times too slow, for no known reason, and Fe(CO)4 with H2, which changes spin, 20,000 times too fast. Its 20 activation energies are off by 7 kJ/mol (42%), which missed. In that order CCSD(T), which lacks that Ti case, is off by 6%, 16%, elevenfold, eightfold and 21%. Four more cases have no calculated rate. Nearly all the rates are of silanes and germanes, and none is of Mo, W, Ru, Rh or Ir, nor of an exchange between centres, a silylation, an addition to an oxo or a transfer of O.", "In 47 random cases with a rate, most of them small, a separate search from other random starts gave one over ten times higher in 1 (2%), by 300,000 times, and over ten times lower in 2.", "DFT refines only the potential's lowest saddle for a stage, unless that fails. "], "molecules": {"Co(EtCp)2": {"spin": "doublet", "other_spins_over_it_kJ_mol": {"quartet": {"ωB97M-V": 13.8, "PW6B95-D3(BJ)": 22.4, "PBE0-D3(BJ)": 17.1, "r²SCAN-D4": 60.4}}, "reacting_bonds": ["Co–C 2.08 Å, order 0.49; summed over that group's 5 donor atoms, 2.16"], "charges_e": ["Co +0.11"], "dipole_D": 0.55, "symmetry_number": 2}, "SiH4": {"spin": "singlet", "reacting_bonds": ["H–Si 1.48 Å, order 0.96"], "dipole_D": 0.0, "symmetry_number": 12}, "Co(EtCp)(SiH3)": {"spin": "quartet", "reacting_bonds": ["Co–Si 2.37 Å, order 0.95"], "charges_e": ["Co +0.24"], "dipole_D": 3.12, "symmetry_number": 1}, "EtCpH": {"spin": "singlet", "reacting_bonds": ["H–C 1.11 Å, order 0.92"], "dipole_D": 0.76, "symmetry_number": 1}}, "reaction_enthalpy_at_298_K_kJ_mol": {"ωB97M-V": 141.0, "PW6B95-D3(BJ)": 150.0, "PBE0-D3(BJ)": 127.0, "r²SCAN-D4": 180.8, "range": "53.8 kJ/mol, 36% of their mean size", "signs": "agree"}, "of_which_zero_point_kJ_mol": 4.8, "reaction_entropy_at_298_K_J_mol_K": 82.8, "ωB97M-V_reaction_free_energy_at_1_bar_kJ_mol": {"100 °C": 110.6, "200 °C": 103.2, "300 °C": 95.9, "400 °C": 88.8}, "paths": [{"whole_spin": "doublet", "tries": 224, "path": "The lowest found. A lower one may exist.", "stages": [{"saddle_between": "the reactants' complex and the products' complex, by descents on the potential, whose saddle is like this one", "imaginary_mode_cm-1": "1035i", "enthalpy_over_the_free_reactants_at_298_K_kJ_mol": {"ωB97M-V": 137.5, "PW6B95-D3(BJ)": 131.7, "PBE0-D3(BJ)": 109.9, "r²SCAN-D4": 97.3, "range": "40.2 kJ/mol, 34% of their mean size", "signs": "agree"}, "of_which_zero_point_kJ_mol": 4.4, "entropy_at_298_K_J_mol_K": -149.6, "parting": ["Co–C 2.00 Å, order 0.57; summed over that group's 5 donor atoms, 1.22", "H–Si 2.04 Å, order 0.25"], "forming": ["Co–Si 2.28 Å, order 0.69", "H–C 1.59 Å, order 0.35"], "other_bonds_between_the_two": ["Co–H 1.59 Å, order 0.41"], "charge_on_the_first_reactants_atoms_e": 0.07, "spin_on_them": 1.06, "structure_Å": "Co 0.00 0.00 0.00; C 4.46 0.71 3.15; H 3.99 1.70 3.07; H 4.19 0.29 4.14; H 5.55 0.84 3.12; C 3.99 -0.21 2.03; H 4.26 0.23 1.05; H 4.53 -1.17 2.08; C 2.51 -0.49 2.04; C 1.83 -1.29 1.05; H 2.31 -2.01 0.38; C 0.41 -1.35 1.42; H -0.26 -2.19 1.24; C 0.23 -0.35 2.41; H -0.70 -0.12 2.93; C 1.53 0.12 2.81; H 1.71 0.88 3.57; C -2.84 2.45 0.80; H -3.18 3.47 1.02; H -2.15 2.13 1.59; H -3.73 1.79 0.83; C -2.16 2.39 -0.57; H -2.87 2.69 -1.36; H -1.34 3.13 -0.61; C -1.61 1.04 -0.92; C -0.54 0.77 -1.86; H 0.02 1.53 -2.40; C -0.40 -0.64 -2.02; H 0.32 -1.15 -2.65; C -1.30 -1.24 -1.11; H -1.41 -2.32 -0.94; C -2.07 -0.22 -0.46; H -2.83 -0.38 0.30; Si 1.08 1.95 0.47; H 1.58 0.00 0.16; H 1.09 2.80 -0.76; H 2.49 1.98 0.93; H 0.29 2.74 1.47"}], "lowest_complexes_found": [{"what": "the products' complex", "enthalpy_over_the_free_reactants_at_298_K_kJ_mol": {"ωB97M-V": 52.2, "PW6B95-D3(BJ)": 60.6, "PBE0-D3(BJ)": 33.6, "r²SCAN-D4": 28.6, "range": "32.0 kJ/mol, 73% of their mean size", "signs": "agree"}, "entropy_at_298_K_J_mol_K": -145.4, "parting": ["Co–C 1.99 Å, order 0.59; summed over that group's 5 donor atoms, 1.28", "H–Si 2.61 Å, order 0.02"], "forming": ["Co–Si 2.25 Å, order 0.82", "H–C 1.10 Å, order 0.92"], "other_bonds_between_the_two": ["C–Si 2.73 Å, order 0.23"], "charge_on_the_first_reactants_atoms_e": 0.1, "spin_on_them": 1.05}]}, {"whole_spin": "quartet", "tries": 200, "path": "The lowest found. A lower one may exist.", "stages": [{"saddle_between": "the reactants' complex and the products' complex, by descents on the potential, whose saddle is like this one", "imaginary_mode_cm-1": "1395i", "enthalpy_over_the_free_reactants_at_298_K_kJ_mol": {"ωB97M-V": 172.3, "PW6B95-D3(BJ)": 168.3, "PBE0-D3(BJ)": 140.1, "r²SCAN-D4": 176.6, "range": "36.5 kJ/mol, 22% of their mean size", "signs": "agree"}, "of_which_zero_point_kJ_mol": -4.0, "entropy_at_298_K_J_mol_K": -117.4, "parting": ["Co–C 2.30 Å, order 0.38; summed over that group's 5 donor atoms, 0.92", "H–Si 1.91 Å, order 0.33"], "forming": ["Co–Si 2.48 Å, order 0.62", "H–C 1.44 Å, order 0.42"], "other_bonds_between_the_two": ["Co–H 1.92 Å, order 0.18"], "charge_on_the_first_reactants_atoms_e": 0.1, "spin_on_them": 2.94, "structure_Å": "Co 0.00 0.00 0.00; C 2.54 2.58 -0.47; H 2.98 3.58 -0.63; H 3.25 1.84 -0.87; H 1.62 2.51 -1.08; C 2.24 2.33 1.01; H 1.56 3.11 1.39; H 3.18 2.44 1.59; C 1.64 0.98 1.28; C 0.50 0.71 2.09; H -0.10 1.46 2.60; C 0.28 -0.70 2.11; H -0.52 -1.22 2.65; C 1.29 -1.31 1.33; H 1.41 -2.38 1.14; C 2.13 -0.28 0.82; H 3.00 -0.43 0.18; C -2.50 3.91 -0.23; H -2.32 4.86 0.30; H -3.51 3.55 0.05; H -2.50 4.12 -1.31; C -1.43 2.87 0.13; H -1.43 2.69 1.22; H -0.44 3.26 -0.13; C -1.67 1.56 -0.58; C -1.45 1.34 -2.01; H -1.17 2.14 -2.70; C -2.18 0.14 -2.37; H -2.22 -0.28 -3.38; C -2.58 -0.48 -1.21; H -3.05 -1.45 -1.13; C -2.26 0.39 -0.09; H -2.59 0.25 0.94; Si 0.95 -0.89 -2.12; H -0.25 0.57 -1.81; H 1.07 -2.33 -1.72; H 2.34 -0.39 -2.30; H 0.35 -0.92 -3.48"}]}], "rates": {"whole_spin": "doublet", "°C": [100, 200, 300, 400], "log10_rate_constant_cm3_per_molecule_and_s": {"ωB97M-V": [-33.7, -29.4, -26.7, -24.7], "PW6B95-D3(BJ)": [-32.7, -28.7, -26.0, -24.1], "PBE0-D3(BJ)": [-29.7, -26.3, -24.0, -22.4], "r²SCAN-D4": [-30.6, -25.4, -22.9, -21.5], "range": [4.0, 4.0, 3.8, 3.2]}, "ωB97M-V_log10_chance_per_collision": [-24.3, -20.1, -17.4, -15.4], "ωB97M-V_limited_at_300_°C_by": "a saddle", "ωB97M-V_tunnelling_factor_at_the_highest_saddle": [0.75, 0.77, 0.78, 0.8]}, "doubts": ["Some of these results are doubtful; see the notes after them."], "notes_on_the_results": {"doubts": ["On the potential the doublet saddle's descent towards the reactants stops in a strained form, about 109 kJ/mol over them. The way between the two wasn't sought, so the barrier may be higher.", "The rate is the doublet path's, which the products in their lowest spins can reach only by a change of spin. That crossing wasn't calculated, and can make it far slower, unless they can first form in that spin at little cost."]}, "run_times": ["search over shapes, conformers and spins, with the learned potential OrbMol-v2 (33 atoms): 531 s on 16 vCPUs (AMD EPYC).", "ωB97X-D3(BJ) relaxations and vibrations, and single points in four functionals, in PySCF, 2 runs (21 to 33 atoms): 7,587 to 18,041 s each on 16 vCPUs (AMD EPYC).", "search over shapes, conformers and spins, with the learned potential OrbMol-v2, 3 runs (5 to 21 atoms): 13 to 207 s each on 4 vCPUs (AMD EPYC, Intel Xeon).", "ωB97X-D3(BJ) relaxations and vibrations, and single points in four functionals, in PySCF, 2 runs (5 to 17 atoms): 24 to 633 s each on 4 vCPUs (AMD EPYC).", "search for a reaction's path, with the learned potential OrbMol-v2, 4 runs (38 atoms): 2,556 to 4,637 s each on 16 vCPUs (AMD EPYC).", "ωB97X-D3(BJ) saddle search and vibrations, and single points in four functionals, in PySCF, 2 runs (38 atoms): 18,291 to 18,358 s each on 16 vCPUs (AMD EPYC).", "ωB97X-D3(BJ) relaxation of a complex, its vibrations, and single points in four functionals, in PySCF (38 atoms): 15,843 s on 16 vCPUs (Intel Xeon)."]}